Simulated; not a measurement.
{"formula": "Ca2ZnSb2", "space_group": "Ibam", "property": "phonon spectrum", "method": {"name": "harmonic phonons by finite displacements in r²SCAN+rVV10", "program": "The DFT code for the forces and phonopy 4.13 for the interpolation, with our own scripts for the force constants and sums", "known_error": "In our tests on crystals that r²SCAN makes metals without moments, the entropy at 298 K was typically 2% from the measured one and at worst 13% too low (13 crystals), the highest optical frequency at Γ, without any longitudinal shift, typically 4% and at worst 14% (14), and the zone's boundary wasn't tested."}, "notes": ["The force constants are from frozen waves at 5 distinct wavevectors, on a superlattice that is at least 12 Å across.", "The electrons are smeared by 0.15 eV, which weakens any anomaly that comes from the Fermi surface.", "The sums over the modes are given whether or not the crystal survives to each temperature, and leave out anharmonicity, thermal expansion and the electrons' part.", "The k-points can move a metal's low modes far: in our tests a denser mesh raised one by half in one metal, and made a large imaginary one real in another.", "An instability that the Fermi surface causes between the calculated wavevectors could be missed, as could a weak one to a uniform strain.", "The Debye temperature is that of a Debye spectrum with the same mean frequency, and can lie far from the usual one, which rests on the sound waves.", "The dispersion's lines are in the reciprocal axes of the conventional cell, and run from Γ up to the wave that doubles the primitive cell. A point with * is interpolated, which is least sure for the lowest branches, and can make a real mode imaginary.", "Wavevectors q are in the reciprocal axes of the conventional cell. After ≡ comes the shortest equivalent one.", "The values leave out spin–orbit coupling."], "caution": "Some of these results are doubtful; see the notes after them.", "values": {"has_imaginary_modes": false, "highest_frequency_cm-1": 222, "optical_frequencies_at_gamma_cm-1": [72, 73, 76, 80, 81, 86, 93, 107, 114, 124, 129, 133, 135, 139, 147, 148, 155, 155, 157, 158, 169, 174, 179, 185, 198, 200, 209], "frequencies_at_zone_boundary_cm-1": {"q = (0, 0, 1) ≡ (0, 1, 0)": [35, 37, 50, 67, 72, 77, 80, 80, 86, 91, 107, 111, 114, 120, 132, 137, 140, 148, 148, 153, 160, 162, 168, 170, 174, 174, 187, 200, 202, 209], "q = (1/2, 1/2, 0)": [48, 49, 59, 68, 70, 76, 84, 85, 94, 95, 100, 109, 115, 121, 135, 143, 149, 150, 152, 154, 155, 162, 165, 171, 175, 179, 195, 195, 202, 222], "q = (1/2, 0, 1/2)": [54, 54, 64, 64, 68, 68, 79, 79, 93, 93, 120, 120, 126, 126, 135, 135, 144, 144, 147, 147, 153, 153, 168, 168, 195, 195, 202, 202, 218, 218], "q = (0, 1/2, 1/2)": [54, 54, 62, 62, 76, 76, 80, 80, 100, 100, 112, 112, 122, 122, 137, 137, 142, 142, 147, 147, 155, 155, 168, 168, 188, 188, 197, 197, 204, 204]}, "dispersion_cm-1": {"(ζ, 0, 0)": {"ζ = 0": [0, 0, 0, 72, 73, 76, 80, 81, 86, 93, 107, 114, 124, 129, 133, 135, 139, 147, 148, 155, 155, 157, 158, 169, 174, 179, 185, 198, 199, 209], "ζ = 1/2*": [47, 51, 58, 64, 72, 80, 84, 86, 87, 93, 100, 109, 120, 121, 137, 145, 148, 149, 152, 156, 158, 158, 161, 169, 176, 179, 194, 195, 206, 220], "ζ = 1": [35, 37, 50, 67, 72, 77, 80, 80, 86, 91, 107, 111, 114, 120, 132, 137, 140, 148, 148, 153, 160, 162, 168, 170, 174, 174, 187, 200, 202, 209]}, "(0, ζ, 0)": {"ζ = 0": [0, 0, 0, 72, 73, 76, 80, 81, 86, 93, 107, 114, 124, 129, 133, 135, 139, 147, 148, 155, 155, 157, 158, 169, 174, 179, 185, 198, 199, 209], "ζ = 1/2*": [24, 25, 53, 60, 72, 75, 79, 84, 86, 91, 109, 110, 119, 122, 133, 138, 144, 148, 149, 150, 157, 160, 160, 173, 174, 177, 184, 200, 200, 209], "ζ = 1": [35, 37, 50, 67, 72, 77, 80, 80, 86, 91, 107, 111, 114, 120, 132, 137, 140, 148, 148, 153, 160, 162, 168, 170, 174, 174, 187, 200, 202, 209]}, "(0, 0, ζ)": {"ζ = 0": [0, 0, 0, 72, 73, 76, 80, 81, 86, 93, 107, 114, 124, 129, 133, 135, 139, 147, 148, 155, 155, 157, 158, 169, 174, 179, 185, 198, 199, 209], "ζ = 1/2*": [45, 51, 64, 68, 70, 76, 79, 86, 98, 99, 112, 115, 120, 124, 134, 138, 141, 141, 146, 151, 153, 156, 167, 175, 187, 188, 197, 200, 200, 206], "ζ = 1": [35, 37, 50, 67, 72, 77, 80, 80, 86, 91, 107, 111, 114, 120, 132, 137, 140, 148, 148, 153, 160, 162, 168, 170, 174, 174, 187, 200, 202, 209]}}, "density_of_states": {"bin_width_cm-1": 20, "percent_of_modes": [0, 2, 6, 14, 11, 9, 9, 22, 8, 11, 8, 0]}, "mean_frequency_cm-1": 129, "mean_frequency_by_element_cm-1": {"Ca": 150, "Zn": 138, "Sb": 103}, "debye_temperature_of_the_mean_frequency_K": 247, "widest_gap_cm-1": 0, "zero_point_energy_meV_per_atom": 24.0, "vibrational_free_energy_meV_per_atom": {"50 K": 23, "100 K": 18, "200 K": -7, "298 K": -42, "600 K": -196, "1000 K": -459}, "vibrational_entropy_J_per_K_mol_atoms": {"50 K": 5.3, "100 K": 15.4, "200 K": 30.1, "298 K": 39.5, "600 K": 56.6, "1000 K": 69.3}, "isochoric_heat_capacity_J_per_K_mol_atoms": {"50 K": 10.0, "100 K": 18.6, "200 K": 23.0, "298 K": 24.1, "600 K": 24.7, "1000 K": 24.9}, "isochoric_specific_heat_at_298_K_J_per_g_K": 0.309, "mean_on_site_force_constant_N_per_m": {"Ca": 57, "Zn": 84, "Sb": 90}, "rms_displacement_along_one_axis_at_298_K_Å": {"Ca": 0.118, "Zn": 0.112, "Sb": 0.104}, "rms_displacement_along_one_axis_at_0_K_Å": {"Ca": 0.057, "Zn": 0.048, "Sb": 0.041}, "rms_displacement_by_axis_at_298_K_Å": {"Ca": {"a": 0.12, "b": 0.116, "c": 0.117}, "Zn": {"a": 0.109, "b": 0.112, "c": 0.116}, "Sb": {"a": 0.108, "b": 0.103, "c": 0.1}}}, "structure": {"cell": {"a": 6.627, "b": 12.993, "c": 6.485}, "sites": [["Ca", "8j", 0.2046, 0.3644, 0], ["Zn", "4a", 0, 0, 0.25], ["Sb", "8j", 0.2257, 0.1208, 0]], "relaxed_in": "r²SCAN+rVV10", "starting_structure": "a guess, made by putting other elements into another crystal's structure, and relaxing or resizing it with learned potentials"}, "ground_state": {"method": "r²SCAN+rVV10", "program": "dft", "energy_above_hull_meV_per_atom": 13, "magnetic_order": "none"}, "notes_on_the_results": {"notes": ["The zone's boundary is listed only where a wave doubles the cell. The softest mode there has 61% of its kinetic energy on Sb, 21% on Zn and 18% on Ca, and moves the atoms mostly along c. Zn moves furthest.", "The spectrum has no gap wider than 6 cm⁻¹.", "It's calculated as a metal, without LO–TO splitting, so if the real crystal has a gap, the top of each band of modes may be too low.", "The remaining notes are on the crystal's structure and ground state.", "The crystal lies 13 meV per atom above another structure of this formula, one built by analogy with a form of Ca₂CdSb₂, in space group Pnma.", "The ground state's bands, in r²SCAN+rVV10, touch or overlap only slightly, and that functional can close a real gap."]}, "run_times": {"this_property": ["r²SCAN+rVV10 single point, 42 runs: from 10 s (10 atoms, 256 k-points) to 2.6 min (20 atoms, 128 k-points) on 16 vCPUs, summing to 57 min.", "phonopy, phonon spectrum and thermal properties from given force constants (10 atoms): 2 s on 4 vCPUs (AMD EPYC).", "phonopy, phonon density of states from given force constants (10 atoms): 2 s on 4 vCPUs (AMD EPYC).", "phonopy, phonon dispersion from given force constants (10 atoms): 2 s on 4 vCPUs (AMD EPYC).", "Together these used 15 vCPU-hours."]}}